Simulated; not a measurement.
{"formula": "RuRh2Ga3", "space_group": "P-3m1", "property": "Bader charges", "method": {"name": "r²SCAN, with Bader's analysis of the density", "program": "our DFT code", "known_error": "In our tests on over 100 crystals, our DFT code's and VASP's mean charges of an element differed by 0.01 e in the median, and by about 0.3 e at most, in perchlorates, where our DFT code's match a calculation with all the electrons."}, "notes": ["Sites are numbered by element in the order of the structure's list, and are given only where an element's atoms differ by 0.05 e or more.", "A Bader charge is not an oxidation state: in a salt it's usually smaller, and in an alloy it also counts how the atoms share the space.", "Our own script averages the atoms' charges, and gives any maximum of the density on a bond between two like atoms of a non-metal or metalloid to those atoms.", "Electrons between the atoms, as in an electride, count as an atom's unless the density has a maximum there."], "structure": {"cell": {"a": 4.237, "c": 10.387}, "sites": [["Ru", "2d", "1/3", "2/3", 0.1685], ["Rh", "1a", 0, 0, 0], ["Rh", "1b", 0, 0, 0.5], ["Rh", "2d", "1/3", "2/3", 0.6631], ["Ga", "2c", 0, 0, 0.2482], ["Ga", "2d", "1/3", "2/3", 0.4148], ["Ga", "2d", "1/3", "2/3", 0.9167]], "relaxed_in": "r²SCAN", "starting_structure": "a guess, made by putting other elements into another crystal's structure, and relaxing or resizing it with learned potentials"}, "values": {"mean_charges_e": {"Ru": -0.59, "Rh": -0.68, "Ga": 0.65}, "charges_of_unlike_sites_e": {"Rh1": -0.71, "Rh2": -0.66, "Rh3": -0.68}, "mean_basin_volumes_Å3": {"Ru": 16.3, "Rh": 16.2, "Ga": 10.7}}, "ground_state": {"method": "r²SCAN", "program": "our DFT code", "energy_above_hull_meV_per_atom": 0, "magnetic_order": "none"}, "run_times": {"this_property": ["Our DFT code, r²SCAN single point with Bader charges (12 atoms, 576 k-points): 50 s on 4 vCPUs (Intel Xeon)."]}}